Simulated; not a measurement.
{"capacitor": "A film of wurtzite Al₀.₆₇Sc₀.₃₃N (0001), 8 cation planes thick, at the polar bulk's lattice, between Ti-ended TiN(111) electrodes", "model": "It's a periodic stack at 0 K, which starts as one domain with abrupt, coherent interfaces, though the search may move their outermost anions. One slab of the electrode joins the film's top to the next image's bottom, which shorts the capacitor. The cell's area is 27.6 Å², each plane has 3 of the film's cations, and the electrodes are strained onto it. The alloy is one ordered arrangement, with the same composition in every layer, and its rarer cations in zigzag chains of neighbours across the film, so its gap can differ from a random alloy's. Unless a change is named, the film starts stoichiometric, in whole bilayers. Polarisation is counted from the flat, layered form's, so it points to the metal-polar face.", "method": "Plane-wave PAW DFT in VASP 6.6.1 at 520 eV, with 6 irreducible k-points, Gaussian smearing of 0.15 eV and no spin. For each face the learned potential PET-MAD proposed structures, from a basin-hopping search of the registry and the outermost atoms' places, at one orientation of the electrode. Where it found several low ones, they were ranked by three DFT steps each, in a film of 6 cation planes whose middle was held as in the bulk. The whole stack's atoms and its third cell vector were then relaxed in r²SCAN+rVV10, with PET-MAD proposing the steps. Every other method is a single point on that structure. A barrier is the distance from the Fermi level to the film's band edge, extrapolated to its outermost cations along the straight line of the electrostatic potential at its middle's atoms, whose slope is the field. In a polar (001) fluorite that line is fitted with a tail from each face, which falls to 31% a plane, so its field is the one that the middle would have without the faces' distortions. r²SCAN+rVV10's edges are those of a crystal that repeats the film's middle, on a Γ-centred mesh and without spin–orbit coupling. Each other method's edges are those, moved by its difference from r²SCAN+rVV10 in the bulk. r²SCAN+rVV10, PBEsol, LDA and RPBE, whose gaps are too small, are each self-consistent in the whole stack, as is TASK, whose gap is wider. The values with HSE06's edges keep r²SCAN+rVV10's potential and Fermi level in the stack. Here HSE06 is also self-consistent in the whole stack, electrode included, on a coarser mesh of 2 irreducible k-points. Its difference from r²SCAN+rVV10 on that mesh is added to r²SCAN+rVV10's values on the usual one. A hybrid isn't reliable in metals, so neither HSE06 value is a reference for the other. As a second code, Quantum ESPRESSO 7.5 repeats PBEsol on the same structure and k-points, with PseudoDojo's norm-conserving pseudopotentials at 84 Ry.", "known_errors": "These ideal interfaces miss our marks against measured ones, which are rough, oxidised and full of defects. Our 52 barriers with HSE06's edges are a mean of 0.6 eV (28%) off, counting three that we couldn't calculate as wholly wrong, and their changes between electrodes 0.47 eV (94%), with 71% of signs right. In GaN the Fermi level always came out too near the valence band, by up to 1.2 eV. In our own tests, HSE06 in the whole stack differed from its edges alone by a mean of 0.15 eV, and by up to 0.7 (25%). An electrode twice as thick moved two stacks' barriers by up to 0.07 eV (3%), and Quantum ESPRESSO matched VASP's PBEsol barriers to a mean of 0.01 eV (under 1%). Faces of nearly the same energy can have very different barriers, and the search can miss a lower one. Between HfO₂, Hf₀.₅Zr₀.₅O₂ and ZrO₂ on one electrode, beyond the usual shift between those films, 30% of the barriers differed by over 0.25 eV (14% of their mean), and the worst by 2.5 eV, which can reverse the change on switching. So such a difference may come from the face that was found, and not from the film or electrode.", "numerical_checks": "The relaxation took 5 DFT points, and left a largest force of 0.019 eV/Å. A single point with spin ended with no moment over 0.05 µB. A finer k-mesh moves PBEsol's barriers by up to 0.015 eV (0.5% of its gap), and the voltage across the film from 0.946 to 0.967 V (by 2%).", "doubts": ["The electrode is strained by up to 5.6%."], "the_film's_bulk": {"lattice": "stress-free", "atoms_in_its_cell": 12, "that_cell's_r²SCAN+rVV10_edges_A": [5.636, 5.657, 4.96], "angles_deg": [90.0, 90.0, 119.9], "gaps_eV": {"r²SCAN+rVV10": 3.28, "PBEsol": 2.8, "LDA": 2.75, "RPBE": 2.94, "TASK": 3.93, "HSE06": 4.2}, "the_polar_phase's_r²SCAN+rVV10_polarisation_across_the_film_uC_per_cm2": 106.3, "its_PBEsol_optical_permittivity": 5.7}, "the_electrodes": {"crystal": "rock-salt TiN", "face": "Ti-ended TiN(111)", "r²SCAN+rVV10_bulk_a_b_c_A": [4.222, 4.222, 4.222], "principal_strains_to_fit_the_film_percent": [-5.1, -5.6], "atomic_planes": 7, "atoms_in_its_first_plane": {"Ti": 4}}, "outcome_polarised_upwards": "It stays polar, with 106% of the bulk's polarisation across its middle.", "barriers_at_the_bottom_and_top_eV": {"HSE06's edges on r²SCAN+rVV10's line-up": {"for_electrons": [1.08, 2.12], "for_holes": [3.24, 2.2]}, "r²SCAN+rVV10": {"for_electrons": [0.74, 1.78], "for_holes": [2.66, 1.62]}, "PBEsol": {"for_electrons": [0.56, 1.51], "for_holes": [2.36, 1.41]}, "LDA": {"for_electrons": [0.54, 1.45], "for_holes": [2.33, 1.42]}, "RPBE": {"for_electrons": [0.64, 1.62], "for_holes": [2.42, 1.44]}, "TASK": {"for_electrons": [0.99, 2.12], "for_holes": [3.06, 1.93]}, "HSE06 in the whole stack": {"for_electrons": [1.02, 2.18], "for_holes": [3.3, 2.14]}, "PBEsol in Quantum ESPRESSO": {"for_electrons": [0.57, 1.52], "for_holes": [2.36, 1.41]}}, "upward_field_in_the_film_MV_per_cm": {"r²SCAN+rVV10": 6.0, "PBEsol": 5.4, "LDA": 5.2, "RPBE": 5.6, "TASK": 6.4, "HSE06 in the whole stack": 6.6, "PBEsol in Quantum ESPRESSO": 5.5}, "barriers_on_the_coarser_mesh_eV": {"r²SCAN+rVV10": {"for_electrons": [0.66, 1.77], "for_holes": [2.74, 1.64]}, "HSE06": {"for_electrons": [0.94, 2.16], "for_holes": [3.38, 2.15]}}, "run_times": ["search for an interface's structure with the learned potential PET-MAD, 2 runs (52 atoms): 140 to 218 s each on 32 vCPUs (Intel Xeon).", "first relaxation of a capacitor with the learned potential PET-MAD, 5 runs (64 to 76 atoms): 14 to 17 s each on 8 vCPUs (AMD EPYC, Intel Xeon).", "PBEsol single points of a capacitor, and of a crystal that repeats its film's middle, in Quantum ESPRESSO (76 atoms): 1,113 s on 32 vCPUs (AMD EPYC)."]}